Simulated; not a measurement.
{"what": "One N atom of 25 eV hits a rearranged form of bare β-Si₃N₄(0001), along the normal, as an ion from a plasma would", "aimed_at": "point 1 of an evenly scattered sequence", "series": "Other records change one of the energy, the projectile, the angle, the aim and the surface.", "method": "Born–Oppenheimer dynamics on r²SCAN forces from plane-wave PAW DFT in VASP, at a cutoff of 400 eV, with the PAW files Si_GW, N_GW_new and H_GW, the Γ point, Gaussian smearing of 0.08 eV and no dipole correction. Our script moved the atoms by velocity Verlet, with a varying time step. The slab was relaxed in r²SCAN, to forces of 0.02 eV/Å, and starts at rest, with no thermal or zero-point motion. The N arrives as a neutral atom with 25 eV far from the surface, and stands for an ion that has been neutralised on its way in. It starts spin-polarised, and the total spin is free to change. A lower spin is tried as it nears an atom, and is taken once it's the lower state, with the difference going into the projectile's motion. The atoms at the slab's back are on weak springs, with friction and a mass of at least 16 daltons, so that they take up the shock as a deep solid would. Atoms over 4.9 Å to the side of the first contact have a weaker friction, which takes up what would have spread sideways, unless the projectile has touched them or they're off their sites. Spin-polarised states are tried as atoms come loose. They're also tried every 70 steps while a bond is broken. If a trial's state is lower, and the atom or group that gains the moment is loose, that gets the difference back as motion, having been pulled back by too high a state. Otherwise the difference is lost. Whatever comes clear of the slab is taken out of the cell, and its energy is corrected for the rest of its way by calculating it and the slab apart. The run ends 60 fs after the last atom had 1 eV or was on its way out, or at a limit of time or steps. It goes on for up to 510 fs after the hardest collision while a halogen, or a projectile heavier than He, is driven in and most of the energy is potential, since it may then rebound. If a bond has changed, an atom other than H is over 2 Å from its place, or the slab has gained or lost an atom, it's then relaxed with its back held, which is a sudden quench. Any fall to another spin state that VASP made by itself, between trials, counts in the total's error.", "surface": "The slab was cut from the bulk crystal, with five atomic planes. Its lowest layers are held at the bulk's places, and their cut bonds are capped with H. Its top was annealed with the learned potential PET-MAD-S 1.6, and r²SCAN+rVV10 then chose among several forms. This is the cleaved face, whose threefold Si and twofold N atoms have states in the gap. The crystal's own narrow channels run straight through the slab, to its held back. All that, and any count in its name, describes the surface as it was first made. A further search with nothing added, on learned potentials and then in DFT, found a rearranged form, which is the start here. Its energy against the first, in eV a cell, is -1.51 in r²SCAN+rVV10, -1.93 in RPBE and -1.71 in rev-vdW-DF2. Back bonds broken: 3 Si–N. New ones: 9 Si–N. Pairs of tetrahedra that share an edge, which may be unusually reactive: 9, against 0 at first. A real surface needn't have this form. The cell is Si₄₅N₆₀H₁₈, over 150 Å², and 7.5 Å thick. Here only 60 atoms count as its back, and the rest are free.", "known_errors": "This is one trajectory, and no yield or mean. The first collision changes smoothly with the aim and the energy, but what leaves and what damage stays can change wholly with a shift of a few tenths of an Å, as a real surface's vibrations would bring. The surface is undamaged, where one under a plasma is soon disordered. The electrons stay in their ground state, so an ion's neutralisation energy and any heating of the electrons are left out. Along the part of its path that lies no more than 1 Å outside the slab, Lindhard and Scharff's formula puts the projectile's loss to them at 1.8 eV (7% of its energy), which is only a rough guide for so slow an atom, and ignores the slab's gap, which should lessen it. A real atom needs spin–orbit coupling to change its total spin, and so may well keep it through a collision in which this one loses it. The usual cells' sizes and frictions were tested with the learned potential NEP89 and a ZBL repulsion, on 780 impacts of Ar at 25 to 75 eV on 13 surfaces, against cells of about 800 to 1,500 atoms, which for the amorphous ones were wider but no deeper. The projectile's fate was the same in 97%, and the energy that it kept differed by a mean 0.4% of the impact's. Where either cell lost an atom off its top, both lost as many in about 70%. The counts of broken bonds differed by 28% of their mean. This sort of impact hasn't been checked against measurements.", "depths": "Depths count down from the host's top, which is the highest atom of its own elements in the slab at rest, outside any loose molecule, and are negative above that. Bonds are judged by distance.", "first_atoms_near_the_line_of_flight_in_r²SCAN": [{"atom": "N", "depth_Å": 0.78, "off_the_line_by_Å": 1.78, "bonded_to": "3 Si", "its_shortest_bond_Å": 1.73, "Bader_charge_e": -2.25}, {"atom": "Si", "depth_Å": 1.86, "off_the_line_by_Å": 0.46, "bonded_to": "4 N", "its_shortest_bond_Å": 1.73, "Bader_charge_e": 3.04}, {"atom": "N", "depth_Å": 1.71, "off_the_line_by_Å": 1.51, "bonded_to": "3 Si", "its_shortest_bond_Å": 1.77, "Bader_charge_e": -2.27}, {"atom": "N", "depth_Å": 1.88, "off_the_line_by_Å": 1.54, "bonded_to": "3 Si", "its_shortest_bond_Å": 1.77, "Bader_charge_e": -2.28}], "outcome_in_r²SCAN": "The N stays, and once relaxed lies 1.0 Å above the host's top, bonded to 1 Si and 1 N (1.17 to 2.01 Å). Nothing leaves within 237 fs. Once relaxed, atoms of the slab that have moved by over 1 Å: 1 N (it began 0.5 Å beneath the host's top). The furthest move is 1.53 Å. Bonds between its remaining atoms that are broken: 3 Si–N. New ones: 1 Si–Si (2.55 Å).", "the_trajectory_in_r²SCAN": {"fs": 237, "steps": 157, "the_projectile's_greatest_depth_Å": 0.94, "its_closest_approaches_Å": {"N": 1.1, "Si": 1.16}, "falls_to_a_lower_electronic_state": ["0.01 eV at 9 fs, to a lower spin, of which 0.01 went back into motion"], "greatest_kinetic_energy_of_one_of_the_slab's_atoms_eV": {"Si": {"in_the_trajectory": 11.96, "from_a_head-on_collision_of_two_free_atoms": 22.2}, "N": {"in_the_trajectory": 6.63, "from_a_head-on_collision_of_two_free_atoms": 25.0}}, "where_the_energy_is_at_the_end_eV": {"the_motion_of_all_that_left": 0.0, "the_motion_of_all_that_stayed": 6.43, "potential_energy": 4.09, "taken_up_by_friction": 14.41, "lost_by_the_total's_error": 0.06}, "some_steps": {"columns": ["fs", "the projectile's depth, Å", "its kinetic energy, eV", "its nearest atom, Å", "the slab's kinetic energy, eV", "the potential energy, eV"], "rows": [[0.5, -1.71, 25.05, "N 3.06", 0.0, -0.05], [3.9, -1.08, 24.97, "N 2.57", 0.0, 0.01], [7.3, -0.45, 24.46, "N 2.17", 0.01, 0.5], [10.7, 0.17, 23.59, "Si 1.75", 0.05, 1.31], [14.8, 0.82, 8.68, "Si 1.18", 1.86, 14.47], [15.3, 0.87, 5.55, "Si 1.16", 3.45, 16.04], [22.6, 0.83, 6.8, "N 1.66", 9.05, 9.15], [29.0, 0.69, 7.08, "N 1.71", 8.88, 8.93], [42.4, 0.31, 5.26, "N 1.31", 5.79, 13.1], [93.9, -0.74, 1.01, "N 1.54", 8.87, 10.52], [162.5, -1.28, 0.95, "N 1.30", 7.37, 7.16], [219.4, -0.63, 0.15, "N 1.17", 5.9, 5.55]]}}, "the_hardest_collision": {"about": "The step with the greatest force on the projectile, before anything had left. Its potential energy counts from the slab at rest and the projectile far away, and is a single point in each method on r²SCAN's structures.", "fs": 15.3, "depth_Å": 0.87, "nearest_atom": "Si", "distance_Å": 1.16, "r²SCAN_force_eV_per_Å": 77.4, "the_projectile's_kinetic_energy_eV": 5.55, "potential_energy_eV": {"r²SCAN": 16.04, "r²SCAN+rVV10": 15.94, "PBEsol": 14.96, "RPBE": 16.19}, "the_methods'_spread": "1.23 eV, which is 5% of the impact's energy"}, "afterwards": {"about": "The slab was relaxed in r²SCAN to forces of 0.04 eV/Å, which can leave a few tenths of an eV of strain. The lasting energy is that of this slab over the untouched slab's and the free projectile's. The other methods' are single points on r²SCAN's structures.", "lasting_energy_eV (negative is downhill)": {"r²SCAN": -1.26, "r²SCAN+rVV10": -1.31, "PBEsol": -2.02, "RPBE": -1.77}, "methods_on_its_sign": "they agree", "starting_places_with_no_like_atom_within_1_Å": "1 N", "net_moment_before_and_after_μB": [0.0, 1.0], "the_projectile's_place": "-0.34 -3.98 0.96", "the_furthest_moves_of_over_1_Å": ["N from 0.45 -3.38 -0.46 to 0.82 -3.83 0.95"]}, "starting_structure": {"about": "36 atoms at and beneath the first contact, relaxed in r²SCAN. All places are in Cartesian Å, with x and y from the aim, and z from the host's top. The line of flight crosses x = y = 0 at z = 1.99.", "cell": [[-6.579, 11.395, 0.0], [-13.158, 0.0, 0.0], [0.0, 0.0, 21.5]], "r²SCAN_gap_on_these_k-points_eV": 3.24, "atoms": ["N -2.62 2.99 0.00", "N 3.95 -0.81 0.00", "N 0.45 -3.38 -0.46", "N 0.45 4.22 -0.46", "N 2.87 1.80 -0.53", "N -3.71 -2.00 -0.53", "Si -1.06 3.11 -0.61", "Si 2.79 0.11 -0.66", "N 0.05 1.78 -0.78", "Si 1.53 2.92 -0.90", "N -1.05 -1.08 -1.71", "Si -0.14 0.44 -1.86", "N 1.54 -0.16 -1.88", "Si -2.77 -1.41 -1.93", "Si 3.81 2.39 -1.93", "Si -0.09 -2.56 -1.94", "N -3.85 -0.08 -1.99", "N -1.28 -3.78 -2.19", "N -1.28 3.81 -2.19", "N -0.73 1.16 -3.36", "Si 2.56 -2.91 -3.39", "Si -4.02 0.89 -3.39", "N 0.87 -2.59 -3.40", "N 3.31 1.48 -3.40", "N -3.27 -2.32 -3.40", "N 3.35 -1.38 -3.42", "N -3.23 2.42 -3.42", "Si 2.35 0.03 -3.44", "Si -1.55 2.71 -3.44", "Si -0.40 0.30 -4.86", "N 1.32 0.12 -4.86", "N -1.08 -1.29 -4.86", "Si -0.04 -2.67 -4.86", "Si -2.79 -1.50 -4.86", "N -3.49 0.09 -4.86", "N -0.85 1.14 -6.31"]}, "run_times": ["r²SCAN relaxation in VASP (123 atoms): 603 s on 32 vCPUs (Intel Xeon).", "single points of a free atom or molecule in VASP, in several spin states (r²SCAN) (1 atoms): 36 s on 16 vCPUs (AMD EPYC).", "a leg of a r²SCAN trajectory in VASP, 2 runs (124 atoms): 7,182 to 7,272 s each on 32 vCPUs (AMD EPYC).", "r²SCAN relaxation in VASP, after an impact (124 atoms): 1,342 s on 32 vCPUs (AMD EPYC).", "single points in VASP (r²SCAN, r²SCAN+rVV10, PBEsol, RPBE), 3 runs (123 to 124 atoms): 284 to 466 s each on 32 vCPUs (AMD EPYC, Intel Xeon).", "single points of a free atom or molecule in VASP, in several spin states (r²SCAN, r²SCAN+rVV10, PBEsol, RPBE) (1 atoms): 65 s on 16 vCPUs (AMD EPYC).", "r²SCAN single point in VASP, with Bader's charges by critic2 (123 atoms): 191 s on 32 vCPUs (Intel Xeon)."]}